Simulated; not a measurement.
{"series": "Single impacts of Xe at 25 eV on monoclinic HfO₂(-111), along the normal, aimed at point 1 of an evenly scattered sequence", "what_changes": "the surface's ending or coverage, and with it the atoms at the aim", "about": "These values are gathered from the members' own records, and the series may have further members that aren't given here. A pair of members is compared in the methods that have both. The methods disagree on it if two put it in opposite orders, each by more than any stated margin, and it's otherwise too close to tell if one is within that margin. Signs are counted likewise. A percentage is null where the mean size is within the margin. Agreement between methods doesn't show that they're right.", "quantities": [{"quantity": "the share of its energy that the projectile takes away, in %", "methods_and_checks": ["Each value is from one trajectory of a neutral atom into a slab at rest, by Born–Oppenheimer dynamics in VASP in the functional that is named. It hasn't been checked against measurements. The periodic cells are small, which can change what leaves and the damage. Such cells were tested against much larger ones with Ar, on a learned potential. Where either cell lost an atom off its top, both lost as many in about 70%. The counts of broken bonds differed by 28% of their mean. Bonds are judged by distance."], "members": [{"member": "bare monoclinic HfO₂(-111)", "note": "In r²SCAN: The Xe is reflected, and keeps 3.97 eV (15.9% of its energy). Nothing else leaves within 422 fs. No bond is left broken or new.", "r²SCAN": 15.9}, {"member": "fluorinated monoclinic HfO₂(-111), with 18.3 F per nm²", "note": "In r²SCAN: The Xe is reflected, and keeps 4.04 eV (16.2% of its energy). Nothing else leaves within 369 fs. Once relaxed, the slab's remaining atoms are within 0.3 Å of their places, and no bond between them is broken or new. Its own record lists a doubt.", "r²SCAN": 16.2}]}, {"quantity": "the projectile's greatest depth beneath the top layer of Hf atoms, in Å", "methods_and_checks": ["Each value is from one trajectory of a neutral atom into a slab at rest, by Born–Oppenheimer dynamics in VASP in the functional that is named. It hasn't been checked against measurements. That layer's height is the one above which the slab at rest has about one such atom per 30 Å²."], "members": [{"member": "bare monoclinic HfO₂(-111)", "note": "Its highest Hf, which is bonded to 6 O, lies 0.3 Å above that layer, and its highest atom of any kind 1.2 Å.", "r²SCAN": -0.62}, {"member": "fluorinated monoclinic HfO₂(-111), with 18.3 F per nm²", "note": "Its highest Hf, which is bonded to 3 O and 5 F, lies 0.3 Å above that layer, and its highest atom of any kind 2.1 Å. Its own record lists a doubt.", "r²SCAN": -0.97}]}, {"quantity": "the greatest kinetic energy of any of the slab's atoms, in eV", "methods_and_checks": ["Each value is from one trajectory of a neutral atom into a slab at rest, by Born–Oppenheimer dynamics in VASP in the functional that is named. It hasn't been checked against measurements."], "members": [{"member": "bare monoclinic HfO₂(-111)", "r²SCAN": 5.56}, {"member": "fluorinated monoclinic HfO₂(-111), with 18.3 F per nm²", "note": "Its own record lists a doubt.", "r²SCAN": 3.75}]}, {"quantity": "the potential energy at the step with the greatest force on the projectile, in eV", "methods_and_checks": ["Single points in VASP on structures from one r²SCAN trajectory for each member, counted from the slab at rest and the projectile far away. All the methods share those structures, and what an impact leaves is partly chance, so their agreement doesn't make a jump between members a trend. No such energy has been checked against a measurement."], "members": [{"member": "bare monoclinic HfO₂(-111)", "r²SCAN": 12.21, "r²SCAN+rVV10": 11.84, "PBEsol": 11.14, "RPBE": 13.04}, {"member": "fluorinated monoclinic HfO₂(-111), with 18.3 F per nm²", "note": "Its own record lists a doubt.", "r²SCAN": 11.93, "r²SCAN+rVV10": 11.53, "PBEsol": 10.93, "RPBE": 12.9}], "agreement": {"margin": 0.2, "all methods": {"on_each_member's_sign": {"agree": 2, "disagree": 0}, "on_each_pair's_order": {"agree": 0, "disagree": 0, "too_close_to_tell": 1}}, "r²SCAN+rVV10 against r²SCAN": {"on_each_member's_sign": {"agree": 2, "disagree": 0}, "on_each_pair's_order": {"agree": 1, "disagree": 0}, "mean_difference": -0.385, "mean_absolute_difference_as_percent_of_the_mean_size": 3.2, "mean_absolute_difference_in_changes_between_members_as_percent_of_their_mean_size": 10.7}, "PBEsol against r²SCAN": {"on_each_member's_sign": {"agree": 2, "disagree": 0}, "on_each_pair's_order": {"agree": 1, "disagree": 0}, "mean_difference": -1.04, "mean_absolute_difference_as_percent_of_the_mean_size": 8.6, "mean_absolute_difference_in_changes_between_members_as_percent_of_their_mean_size": 25.0}, "RPBE against r²SCAN": {"on_each_member's_sign": {"agree": 2, "disagree": 0}, "on_each_pair's_order": {"agree": 0, "disagree": 0, "too_close_to_tell": 1}, "mean_difference": 0.9, "mean_absolute_difference_as_percent_of_the_mean_size": 7.5, "mean_absolute_difference_in_changes_between_members_as_percent_of_their_mean_size": 50.0}}}]}